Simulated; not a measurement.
{"title": "N dissolved in CoTi, between its sites and at its vacancies", "series": ["Light impurities in CoTi, at Co vacancies", "Light impurities in CoTi, at Ti vacancies", "Light impurities in CoTi, between the sites", "N in intermetallic compounds, at vacancies", "N in intermetallic compounds, between the sites"], "method": "Plane-wave PAW DFT in VASP 6.6.1, in a neutral periodic cell of the ideal crystal, of fixed size, with no spin–orbit coupling. The supercells have no spin, though PBEsol tested the guest's main structures for a moment. The learned potentials PET-OMat-S 1.0 and PET-MAD-S 1.6 proposed structures and shaped the optimiser's steps, and give none of the values. r²SCAN relaxed them with quicker settings: a coarse 2×2×2 k-mesh, a smearing of 0.2 eV, a cutoff of 400 eV, and softer PAW datasets, some with fewer semicore shells. Those also gave the guest's force constants, by central differences with the host held still. Its final energies are single points at 500 eV, with the recommended or harder datasets, on a 5×5×5 mesh in the coarse mesh's density (Harris's energy), extrapolated from a smearing of 0.1 eV to none. For those each structure was given any symmetry that it had within 0.1 Å, and stretched to those datasets' lattice, which was relaxed at 800 eV. r²SCAN+rVV10, PBEsol and RPBE gave single points at those structures on the coarse mesh, stretched to each one's own lattice (for r²SCAN+rVV10 only to first order, by the pressure), and take r²SCAN's correction for the mesh and its force constants. Each relaxed its own gases and elements.", "search": "Each potential relaxed the guest from starts all over the crystal and within 2.8 Å of each vacancy, and shook the lowest forms. Forms with a neighbour of another element in the vacancy, and the guest at that neighbour's site, were also sought. r²SCAN screened the unlike low ones by single points, and relaxed the likeliest. A lower form can be missed, and the guest meets no other defect or guest. Twenty random cases were searched again, harder and from another seed but with the same potentials. They gave no lower interstitial, and one trap that was 0.04 eV lower. ", "definitions": "A solution energy is that of putting one guest atom in the crystal, in the lowest form found, and is positive where that costs energy. It's static unless it has the zero-point energies, of the guest and the gas alone. At a vacancy the guest may take the empty site or lie beside it, and the removed atom joins its own pure element (hexagonal close-packed Co; hexagonal close-packed Ti), so those energies are lower in a crystal that is poor in that element, and the sites are not for one equilibrium. A binding energy is that gained when an interstitial guest meets a vacancy that is already there. A solubility is the guests per host atom in equilibrium with 1 bar of each named gas, for an ideal gas and guests that don't meet. Above about −2 it only says how far the guest's activity must fall for the solution to be dilute, and any compound that the guest forms with the host would cap it. Values at a temperature count the guest's own harmonic vibrations and its equivalent places, but not the host's vibrations, expansion, melting or changes of phase, which can be worth a decade or two. A relaxation volume is the defect's swelling of the crystal at a fixed shape: the rise in the cell's pressure times its volume, over the bulk modulus for an even scaling of the perfect crystal. A free crystal's can differ much where the crystal is anisotropic or its atoms shift under pressure, and a small one even in sign. The strain energy is roughly what the even swelling would release, and hasn't been taken off.", "known_errors": "We found no sound measurement for this sort of guest and host, so these values are unchecked. In tests, a still finer mesh moved solution and binding energies by up to 0.07 eV (6%) in eight cases, harder datasets at 600 eV by up to 0.04 eV (1%) in six, and a self-consistent density moved five solution energies by up to 0.03 eV (1%). Seventeen metals' vacancies were within 3% of a second program's. The fine mesh's own correction can be 0.6 eV (20 to 60%), so the other methods, which borrow it, aren't wholly independent. The cell's size wasn't tested. Relaxation volumes come from the coarse mesh, and were up to 12% off for five interstitials, and probably about 20% for copper's vacancy, though one doubtful test gave 50%.", "doubts": ["Some of these results are doubtful; see the notes after them."], "host": {"name": "CoTi", "structure": "CsCl type", "space_group": "Pm-3m (221)", "r²SCAN lattice constants, Å": [2.954, 2.954, 2.954], "r²SCAN bulk modulus, under a uniform stretch with no relaxation, GPa": 197, "supercell": "108 sites, about 13 Å or more from their images", "formation energy, eV per atom": {"r²SCAN": -0.28, "r²SCAN+rVV10": -0.28, "PBEsol": -0.41, "RPBE": -0.35}, "r²SCAN mean Bader charges, e": {"Co": -1.3, "Ti": 1.3}}, "forms": {"as an interstitial": {"solution energy, eV": {"from N₂ gas": {"static": {"r²SCAN": -3.02, "r²SCAN+rVV10": -3.12, "PBEsol": -2.81, "RPBE": -2.1}, "with zero-point energies": {"r²SCAN": -2.99, "r²SCAN+rVV10": -3.09, "PBEsol": -2.78, "RPBE": -2.06}}, "from NH₃, leaving H₂": {"static": {"r²SCAN": -2.02, "r²SCAN+rVV10": -2.12, "PBEsol": -1.58, "RPBE": -1.28}, "with zero-point energies": {"r²SCAN": -2.44, "r²SCAN+rVV10": -2.53, "PBEsol": -1.98, "RPBE": -1.68}}}, "agreement": "r²SCAN, r²SCAN+rVV10, PBEsol and RPBE put the static solution energy from N₂ gas from -3.12 to -2.10 eV, a spread of 34% of r²SCAN's value.", "log₁₀ of the solubility in this form": {"under N₂": {"100 °C": {"r²SCAN": 36.7, "r²SCAN+rVV10": 37.8, "PBEsol": 33.4, "RPBE": 23.8}, "400 °C": {"r²SCAN": 18.8, "r²SCAN+rVV10": 19.4, "PBEsol": 16.6, "RPBE": 11.2}, "800 °C": {"r²SCAN": 10.6, "r²SCAN+rVV10": 10.9, "PBEsol": 8.9, "RPBE": 5.6}}, "under NH₃ and H₂": {"100 °C": {"r²SCAN": 33.4, "r²SCAN+rVV10": 34.5, "PBEsol": 26.9, "RPBE": 22.7}, "400 °C": {"r²SCAN": 19.5, "r²SCAN+rVV10": 20.1, "PBEsol": 15.5, "RPBE": 13.2}, "800 °C": {"r²SCAN": 13.3, "r²SCAN+rVV10": 13.6, "PBEsol": 10.5, "RPBE": 9.1}}}, "r²SCAN's lowest form": {"form": "The guest lies 1.48 Å from the nearest site, which is one of Co.", "guest's nearest atoms' distances, Å": {"Co": [1.9, 1.9], "Ti": [2.03, 2.03, 2.03, 2.03]}, "guest's Bader charge, e": -1.61, "guest's Bader volume, Å³": 9.3, "quanta of the guest's vibrations, meV": [70, 70, 75], "relaxation volume, Å³": 8.9, "strain energy of the fixed cell, eV": 0.04, "atoms around the guest (x y z from it, Å)": "Co 0.00 0.00 1.90; Co 0.00 0.00 -1.90; Ti -1.44 -1.44 0.00; Ti 1.44 1.44 0.00; Ti -1.44 1.44 0.00; Ti 1.44 -1.44 0.00; Co -3.04 0.00 -1.49; Co 0.00 -3.04 -1.49; Co -3.04 0.00 1.49; Co 0.00 -3.04 1.49; Co 3.04 0.00 -1.49; Co 0.00 3.04 -1.49; Co 3.04 0.00 1.49; Co 0.00 3.04 1.49"}, "other low forms": [{"static energy over that form, eV": {"r²SCAN": 0.05, "r²SCAN+rVV10": 0.08, "PBEsol": 0.29, "RPBE": 0.28}, "in r²SCAN": {"form": "The guest lies 1.47 Å from the nearest site, which is one of Co.", "guest's nearest atoms' distances, Å": {"Co": [1.9, 1.9], "Ti": [2.03, 2.03, 2.03, 2.04]}, "guest's Bader charge, e": -1.6, "guest's Bader volume, Å³": 9.3, "quanta of the guest's vibrations, meV": [68, 69, 76], "relaxation volume, Å³": 11.0, "strain energy of the fixed cell, eV": 0.05, "atoms around the guest (x y z from it, Å)": "Co 0.02 0.02 -1.90; Co 0.10 0.11 1.90; Ti -1.44 -1.43 -0.03; Ti 1.43 1.44 0.04; Ti 1.41 -1.47 -0.01; Ti -1.47 1.40 0.00; Co -0.02 3.01 -1.49; Co 3.01 -0.02 -1.50; Co 2.98 0.05 1.57; Co 0.04 2.97 1.58; Co 0.04 -3.12 1.36; Co -3.13 0.04 1.37; Co 0.03 -3.07 -1.50; Co -3.08 0.03 -1.51"}}]}, "at the Co vacancy": {"lone vacancy's formation energy, eV": {"r²SCAN": 0.8, "r²SCAN+rVV10": 0.88, "PBEsol": 1.18, "RPBE": 1.04}, "solution energy, with the making of the vacancy, eV": {"from N₂ gas": {"static": {"r²SCAN": -2.34, "r²SCAN+rVV10": -2.38, "PBEsol": -1.82, "RPBE": -1.31}, "with zero-point energies": {"r²SCAN": -2.31, "r²SCAN+rVV10": -2.35, "PBEsol": -1.79, "RPBE": -1.28}}, "from NH₃, leaving H₂": {"static": {"r²SCAN": -1.35, "r²SCAN+rVV10": -1.39, "PBEsol": -0.59, "RPBE": -0.49}, "with zero-point energies": {"r²SCAN": -1.76, "r²SCAN+rVV10": -1.8, "PBEsol": -0.99, "RPBE": -0.89}}}, "binding energy, eV": {"static": {"r²SCAN": 0.12, "r²SCAN+rVV10": 0.15, "PBEsol": 0.19, "RPBE": 0.25}, "with zero-point energies": {"r²SCAN": 0.13, "r²SCAN+rVV10": 0.15, "PBEsol": 0.19, "RPBE": 0.25}}, "agreement": "r²SCAN, r²SCAN+rVV10, PBEsol and RPBE put the static binding energy from 0.12 to 0.25 eV, a spread of 108% of r²SCAN's value.", "log₁₀ of the vacancies per host atom that would trap half of the guests": {"100 °C": {"r²SCAN": -1.8, "r²SCAN+rVV10": -2.4, "PBEsol": -3.2, "RPBE": -4.0}, "400 °C": {"r²SCAN": -0.9, "r²SCAN+rVV10": -1.3, "PBEsol": -2.0, "RPBE": -2.4}, "800 °C": {"r²SCAN": -0.4, "r²SCAN+rVV10": -0.7, "PBEsol": -1.4, "RPBE": -1.6}}, "in r²SCAN": {"form": "The guest lies 1.47 Å from the nearest site, which is one of Co. Site with no atom of its own within 0.7 Å: Co (1.5 Å from the guest).", "guest's nearest atoms' distances, Å": {"Co": [1.88], "Ti": [2.0, 2.0, 2.0, 2.0]}, "guest's Bader charge, e": -1.58, "guest's Bader volume, Å³": 10.9, "quanta of the guest's vibrations, meV": [62, 76, 76], "relaxation volume, Å³": 4.2, "strain energy of the fixed cell, eV": 0.01, "atoms around the guest (x y z from it, Å)": "Co -1.88 0.00 0.00; Ti 0.04 1.41 1.41; Ti 0.04 -1.41 -1.41; Ti 0.04 -1.41 1.41; Ti 0.04 1.41 -1.41; Co -1.48 0.00 -3.04; Co -1.48 3.04 0.00; Co -1.48 0.00 3.04; Co -1.48 -3.04 0.00; Co 1.52 0.00 3.04; Co 1.52 -3.04 0.00; Co 1.52 0.00 -3.04; Co 1.52 3.04 0.00"}}, "at the Ti vacancy": {"lone vacancy's formation energy, eV": {"r²SCAN": 1.05, "r²SCAN+rVV10": 1.18, "PBEsol": 1.6, "RPBE": 1.43}, "solution energy, with the making of the vacancy, eV": {"from N₂ gas": {"static": {"r²SCAN": -1.91, "r²SCAN+rVV10": -1.94, "PBEsol": -1.44, "RPBE": -0.91}, "with zero-point energies": {"r²SCAN": -1.89, "r²SCAN+rVV10": -1.91, "PBEsol": -1.41, "RPBE": -0.88}}, "from NH₃, leaving H₂": {"static": {"r²SCAN": -0.92, "r²SCAN+rVV10": -0.94, "PBEsol": -0.21, "RPBE": -0.09}, "with zero-point energies": {"r²SCAN": -1.34, "r²SCAN+rVV10": -1.36, "PBEsol": -0.62, "RPBE": -0.49}}}, "binding energy, eV": {"static": {"r²SCAN": -0.06, "r²SCAN+rVV10": 0.0, "PBEsol": 0.23, "RPBE": 0.24}, "with zero-point energies": {"r²SCAN": -0.05, "r²SCAN+rVV10": 0.01, "PBEsol": 0.23, "RPBE": 0.25}}, "agreement": "r²SCAN, r²SCAN+rVV10, PBEsol and RPBE put the static binding energy from -0.06 to 0.24 eV, a spread of 500% of r²SCAN's value, and differ on its sign.", "note": "The guest is hardly bound, or repelled, at the places tried near that vacancy, and one further off may bind it more.", "the lone vacancy, in r²SCAN": "Its lowest form found isn't the plain one. Site with no atom of its own within 0.7 Å: Co (2.6 Å from the emptied site). An atom of Co (0.1 Å from the emptied site) stands on a site of Ti.", "in r²SCAN": {"form": "The guest lies 1.42 Å from the nearest site, which is one of Co. Site with no atom of its own within 0.7 Å: Co (1.4 Å from the guest). An atom of Co (3.7 Å from the guest) stands on a site of Ti.", "guest's nearest atoms' distances, Å": {"Co": [1.89], "Ti": [1.99, 2.0, 2.02, 2.02]}, "guest's Bader charge, e": -1.58, "guest's Bader volume, Å³": 10.9, "quanta of the guest's vibrations, meV": [59, 72, 77], "relaxation volume, Å³": -1.3, "strain energy of the fixed cell, eV": 0.0, "atoms around the guest (x y z from it, Å)": "Co 1.88 -0.05 -0.05; Ti -0.33 -1.39 -1.39; Ti 0.00 1.41 1.41; Ti 0.04 -1.41 1.44; Ti 0.04 1.44 -1.41; Co -1.48 0.00 3.02; Co -1.48 3.02 0.00; Co 1.52 -3.01 0.00; Co 1.52 0.00 -3.01; Co -1.38 -3.08 0.10; Co -1.38 0.10 -3.08; Ti -2.87 -1.42 1.13; Ti -2.87 1.13 -1.42; Co 1.53 -0.01 3.04; Co 1.53 3.04 -0.01"}}}, "notes_on_the_results": {"doubts": ["With spin, both r²SCAN and PBEsol make this crystal ferromagnetic, which may well be an error of theirs. These runs leave that out.", "With the Ti vacancy alone the whole cell distorts (its far half by 0.10 Å), so its energy may depend much on the cell's size."]}, "run_times": ["a perfect crystal, relaxed in r²SCAN in VASP, 4 runs (2 atoms): 70 to 251 s each on 32 vCPUs (AMD EPYC).", "a perfect crystal, relaxed in PBEsol in VASP, 3 runs (2 atoms): 37 to 151 s each on 32 vCPUs (AMD EPYC, Intel Xeon).", "a perfect crystal, relaxed in RPBE in VASP, 3 runs (2 atoms): 44 to 172 s each on 32 vCPUs (AMD EPYC, Intel Xeon).", "a perfect crystal, relaxed in r²SCAN+rVV10 in VASP, 3 runs (2 atoms): 136 to 262 s each on 32 vCPUs (AMD EPYC).", "a reference gas, relaxed in r²SCAN in VASP, with its vibrations, 3 runs (2 to 4 atoms): 197 to 542 s each on 16 vCPUs (AMD EPYC).", "a reference gas, relaxed in PBEsol in VASP, with its vibrations, 3 runs (2 to 4 atoms): 131 to 211 s each on 16 vCPUs (AMD EPYC).", "a reference gas, relaxed in RPBE in VASP, with its vibrations, 3 runs (2 to 4 atoms): 90 to 210 s each on 16 vCPUs (AMD EPYC).", "a reference gas, relaxed in r²SCAN+rVV10 in VASP, with its vibrations, 3 runs (2 to 4 atoms): 550 to 1,448 s each on 16 vCPUs (AMD EPYC).", "single points in r²SCAN and r²SCAN+rVV10 in VASP, with Bader charges by critic2, and r²SCAN's levels on the fine mesh, 10 runs (107 to 109 atoms): 4,336 to 21,415 s each on 32 vCPUs (AMD EPYC, Intel Xeon).", "a PBEsol single point in VASP, on the coarse mesh, 10 runs (107 to 109 atoms): 1,626 to 2,594 s each on 16 vCPUs (AMD EPYC, Intel Xeon).", "a RPBE single point in VASP, on the coarse mesh, 10 runs (107 to 109 atoms): 1,286 to 2,063 s each on 16 vCPUs (AMD EPYC, Intel Xeon).", "a search for forms and paths with the learned potential PET-OMat-S 1.0, which only proposes structures (109 atoms): 660 s on 8 vCPUs (Intel Xeon).", "a search for forms and paths with the learned potential PET-MAD-S 1.6, which only proposes structures (109 atoms): 2,486 s on 8 vCPUs (Intel Xeon).", "the choice of the next runs, with any further paths from the learned potential PET-OMat-S 1.0, 5 runs: 4 to 7 s each on 4 vCPUs (AMD EPYC).", "a r²SCAN single point in VASP, to screen a proposed structure, 79 runs (107 to 109 atoms): 1,123 to 3,312 s each on 16 vCPUs (AMD EPYC, Intel Xeon).", "a r²SCAN relaxation in VASP, with the guest's force constants, 7 runs (108 to 109 atoms): 3,780 to 13,177 s each on 32 vCPUs (AMD EPYC).", "a search for a saddle in VASP, with no result as it passed its time limit: 69,004 s on 32 vCPUs (Intel Xeon).", "a r²SCAN search for a saddle in VASP, with the guest's force constants and a descent to its ends, 4 runs (109 atoms): 14,693 to 38,010 s each on 32 vCPUs (AMD EPYC, Intel Xeon).", "the choice of the next runs, with any further paths from the learned potential PET-OMat-S 1.0, 6 runs: 7 to 450 s each on 16 vCPUs (AMD EPYC 9755, Intel Xeon 6975P-C).", "a learned potential's force constants, which shape the optimiser's steps, 2 runs (109 atoms): 42 to 56 s each on 16 vCPUs (AMD EPYC 9755).", "PBEsol single points in VASP, with and without spin, 4 runs (108 to 109 atoms): 3,625 to 5,756 s each on 16 vCPUs (AMD EPYC).", "a search for single sites' forms with the learned potential PET-MAD-S 1.6, which only proposes structures, 2 runs (107 atoms): 368 to 523 s each on 4 vCPUs (AMD EPYC).", "a search for single sites' forms with the learned potential PET-OMat-S 1.0, which only proposes structures, 2 runs (107 atoms): 282 to 311 s each on 4 vCPUs (AMD EPYC).", "a r²SCAN relaxation in VASP, 3 runs (107 atoms): 1,769 to 8,764 s each on 32 vCPUs (Intel Xeon).", "a search for the guest's forms at a vacancy with the learned potential PET-OMat-S 1.0, which only proposes structures, 4 runs (108 atoms): 94 to 259 s each on 8 vCPUs (AMD EPYC, Intel Xeon).", "a search for the guest's forms at a vacancy with the learned potential PET-MAD-S 1.6, which only proposes structures, 2 runs (108 atoms): 154 to 303 s each on 8 vCPUs (AMD EPYC)."]}